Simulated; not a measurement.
{"property": "ideal shear strength", "host": "Sn", "host_structure": "white-tin-type", "load": "shear on (1 1 0) along [0 0 1]", "series": ["Ideal strengths of white-tin-type Sn", "The ideal strength of white-tin-type crystals in shear on (1 1 0) along [0 0 1]"], "definition": "The crystal's (1 1 0) planes, whose normal is z, are sheared evenly towards [0 0 1], which is x, with its atoms and the other five stresses relaxed. The ideal strength is the first peak of the true stress against the engineering strain, along a path that keeps the cell's periodicity and the symmetry that the load leaves. It is an upper bound for a crystal with no defects, and real ones usually fail far below it.", "method": "r²SCAN, PBEsol and RPBE each relaxed the crystal and followed its own path, in VASP 6.6.1 (a patched build), in a cell of 2 atoms with 13,824 k-points and Methfessel–Paxton smearing of 0.4 eV. All values are from plane waves to 600 eV and the PAW dataset Sn_d_GW. Stresses were corrected for the basis's Pulay stress. An optimiser of ours relaxed whatever the load's symmetry leaves free, until what was left should change the stress by about 1% or 0.02 GPa, though a point, even the peak, can be some 6% high where the crystal is about to give way. The highest point was then nudged, within that symmetry, and relaxed again more tightly. A fall of under 2% or 0.12 GPa isn't counted as a peak. The peak is the highest calculated point, so its strain can be off by half a step, and its stress can be about 2% low. The runs had no spin. r²SCAN's path was tested near its highest stress, and further back if it was unstable there. The test took the phonons by finite displacements (Phonopy), at the 16 wavevectors of a supercell of 32 atoms with 192 k-points, and long waves in every direction from the elastic constants under that stress. It misses instabilities at other wavevectors, and any that has healed by that strain. Wavevectors are in the conventional cell's reciprocal vectors. There is no spin–orbit coupling, zero-point motion or temperature.", "known_errors": "On the cases calculated so far, the main method missed its check against published measurements, most of them taken from abstracts or at second hand: a crystal's lowest limit in shear differed from the stress at an indenter's first pop-in by 38% (1.9 GPa) at the median of 22 crystals, and was the higher in 12, and the order was right in 83% of the pairs whose measurements differ by over 30%. In a sample of cases, a finer k-mesh with less smearing moved most peaks by under 1%, but several metals' by up to 7%. Where a curve pauses, the mesh can also decide whether that pause counts as the first peak, and so change the value severalfold. Single points in a second code, our DFT code, on the same structures gave most peak stresses within 2%, and all over 1 GPa within 6%. A metal's first slope is less certain than its peak. ", "doubts": ["Some of these results are doubtful; see the notes after them."], "peak_stress_GPa": {"r2SCAN": 2.33, "PBEsol": 1.84, "RPBE": 1.3}, "agreement": "The methods span 1.03 GPa, or 56% of their mean size.", "strain_at_the_peak_percent": {"r2SCAN": 12.2, "PBEsol": 11.3, "RPBE": 10.5}, "how_the_path_ends": {"r2SCAN, PBEsol and RPBE": "The stress passes through a smooth peak."}, "earlier_instability": "In r²SCAN the path becomes unstable at about 8.6% strain and 1.99 GPa, which is 85% of its highest stress, by a long elastic wave that runs along about (-0.6, 0, 0.8) in x, y and z and moves the atoms along (0, 1, 0). Beyond that the crystal would leave this path. It may fail there, or turn into a less symmetric form that carries more, which wasn't followed.", "peak_stress_over_modulus_under_this_load_r2SCAN": 0.086, "unstrained_crystal": {"space_group": "I4_1/amd (141)", "conventional_cell_to_which_the_indices_refer": {"r2SCAN": {"a_ang": 5.887, "c_ang": 3.192}, "PBEsol": {"a_ang": 5.835, "c_ang": 3.154}, "RPBE": {"a_ang": 6.002, "c_ang": 3.248}}, "modulus_under_this_load_from_the_elastic_constants_r2SCAN_GPa": 27.3, "the_same_from_a_parabola_through_the_path's_first_three_points_r2SCAN_GPa": 28.1, "structure_r2SCAN": {"cell_ang": [[1.596, -4.163, 0.0], [1.596, 4.163, 0.0], [-1.596, 0.0, 4.163]], "atoms_ang": ["Sn 0.000 0.000 0.000", "Sn 0.798 -2.081 2.081"]}}, "path_r2SCAN": {"columns": ["strain_percent", "stress_GPa", "energy_meV_per_atom", "volume_change_percent", "strain_along_z_percent", "the_Sn–Sn_bond_that_stretches_most_ang"], "rows": ["0.0 | 0.0 | 0.0 | 0.0 | 0.0 | 3.05", "1.4 | 0.39 | 0.5 | 0.0 | 0.0 | 3.054", "3.5 | 0.94 | 2.9 | 0.1 | 0.1 | 3.059", "7.0 | 1.75 | 11.1 | 0.2 | 0.2 | 3.071", "10.5 | 2.26 | 23.6 | 0.5 | 0.5 | 3.083", "12.2 | 2.33 | 30.5 | 0.6 | 0.6 | 3.087", "14.0 | 2.28 | 37.5 | 0.8 | 0.7 | 3.092", "17.5 | 1.8 | 49.9 | 1.2 | 0.6 | 3.096"]}, "tests_of_stability_r2SCAN": {"columns": ["strain_percent", "lowest_phonon", "stiffness_of_the_softest_long_wave_GPa"], "rows": ["7.0 | 0.79 THz at q = (0.5, -0.5, 0) | 6.1", "10.5 | 0.52 THz at q = (0.5, -0.5, 0) | -7.0"]}, "path_PBEsol_strain_percent_and_stress_GPa": "0.0 0.0; 1.4 0.34; 3.5 0.82; 7.0 1.48; 8.8 1.7; 10.5 1.82; 11.3 1.84; 12.2 1.82; 14.0 1.72; 17.5 1.23", "path_RPBE_strain_percent_and_stress_GPa": "0.0 0.0; 1.4 0.26; 3.5 0.62; 7.0 1.11; 8.8 1.24; 10.5 1.3; 11.4 1.28; 12.2 1.25; 14.0 1.11", "at_the_highest_stress_r2SCAN": {"space_group": "C2/c (15)", "stresses_xx_yy_zz_yz_xz_xy_GPa_tension_positive": [-0.02, 0.0, 0.0, 0.0, 2.33, 0.0], "bonds_in_the_cell_with_their_lengths_unstrained_and_here_ang": ["2 Sn–Sn: 3.05 to 3.09", "2 Sn–Sn: 3.05 to 3.05", "2 Sn–Sn: 3.19 to 3.19"], "structure": {"cell_ang": [[1.597, -4.16, 0.0], [1.597, 4.16, 0.0], [-1.087, 0.0, 4.188]], "atoms_ang": ["Sn 0.000 -0.035 0.000", "Sn 1.053 -2.045 2.094"]}}, "notes_on_the_results": {"doubts": ["The peak in RPBE is under 1.5 GPa. The k-mesh can move a metal's stress by a few tenths of a GPa, so it is rough, and may be a ripple that hides a later peak."]}, "run_times": ["r²SCAN relaxation of the crystal, in VASP (2 atoms): 1,141 s on 16 vCPUs (AMD EPYC).", "r²SCAN relaxations along the path, in VASP, 7 runs (2 atoms): 1,462 to 2,773 s each on 16 vCPUs (AMD EPYC, Intel Xeon).", "r²SCAN phonons and stiffness of the unstrained crystal, in VASP (32 atoms): 21,016 s on 32 vCPUs (AMD EPYC).", "r²SCAN phonons and stiffness of the strained crystal, in VASP, 2 runs (32 atoms): 25,954 to 32,785 s each on 32 vCPUs (AMD EPYC).", "PBEsol relaxation of the crystal, in VASP (2 atoms): 293 s on 16 vCPUs (AMD EPYC).", "PBEsol relaxations along the path, in VASP, 4 runs (2 atoms): 1,239 to 1,624 s each on 16 vCPUs (AMD EPYC).", "RPBE relaxation of the crystal, in VASP (2 atoms): 143 s on 16 vCPUs (Intel Xeon).", "RPBE relaxations along the path, in VASP, 4 runs (2 atoms): 1,370 to 1,766 s each on 16 vCPUs (AMD EPYC)."]}